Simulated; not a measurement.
{"material": "amorphous Si₇₄Ta₁₉Y₇ oxynitride with 39% N", "family": "silicate, aluminate and oxynitride glasses", "design": {"Al": 0, "Mg": 0, "Sr": 0, "La": 0, "Y": 7, "Sc": 0, "Ta": 19, "Ti": 0, "nitrogen": 39}, "nominal_atomic_percent": {"Si": 27.17, "Ta": 6.97, "Y": 2.57, "O": 38.6, "N": 24.68}, "method": "One small cell of this glass, which a learned potential quenched from the melt. r²SCAN in the DFT code relaxed the atoms without spin, in a cell whose volume the potential had set, and HSE06 was run on the result. A gap lies between a cell's highest filled and lowest empty levels at Γ, so tail and defect states count. The formation energy is from the elements' crystals and O₂ and N₂ molecules, with no correction. The quench is many orders of magnitude faster than any real melt's, and the glass has no hydrogen or pores, so a deposited film may be denser or lighter. This composition may crystallise, unmix or lose nitrogen when it is really melted.", "check_against_measurements": "None of these values has been checked against measurements.", "atoms_in_the_cell": {"N": 19, "O": 29, "Si": 21, "Ta": 5, "Y": 2}, "shows_crystalline_order": false, "formation_energy_ev_per_atom": -2.141, "r2scan_gap_ev": 2.544, "hse06_gap_ev": 3.486, "relaxation": {"converged": true, "steps": 12, "energy_change_ev": -0.208, "largest_force_left_ev_per_angstrom": 0.051}, "structure_from_the_learned_potential": {"cubic_cell_side_angstrom": 10.06, "positions_angstrom": {"N": [[4.233, 1.965, 6.277], [0.468, 5.893, 1.854], [2.263, 3.717, 5.293], [4.607, 3.12, 3.704], [8.867, 6.97, 3.622], [6.029, 9.834, 7.473], [4.461, 6.306, 1.019], [0.015, 9.195, 1.579], [3.655, 8.092, 2.583], [3.715, 3.426, 0.848], [4.423, 9.475, 5.092], [7.055, 8.469, 5.285], [5.793, 6.854, 3.716], [0.785, 9.983, 8.993], [2.031, 10.02, 3.671], [0.871, 3.471, 0.339], [9.799, 5.302, 9.035], [2.505, 8.676, 0.161], [3.628, 9.935, 8.0]], "O": [[5.212, 1.182, 9.977], [5.32, 4.355, 6.187], [0.935, 5.97, 5.988], [5.156, 8.665, 10.016], [8.213, 9.831, 9.817], [4.449, 4.846, 8.697], [8.012, 7.698, 7.677], [4.474, 0.535, 2.549], [1.616, 1.224, 6.301], [8.094, 4.541, 2.321], [8.798, 9.999, 7.113], [9.118, 1.987, 8.686], [7.437, 8.861, 2.402], [0.744, 8.383, 5.35], [9.834, 4.432, 4.143], [6.777, 2.39, 5.175], [6.956, 5.071, 8.281], [9.902, 3.729, 6.624], [1.889, 7.837, 7.631], [3.196, 7.195, 5.408], [9.416, 1.092, 4.174], [2.098, 3.072, 7.918], [5.346, 6.759, 7.082], [3.317, 5.459, 3.387], [1.991, 3.147, 2.787], [6.856, 2.122, 1.935], [2.007, 1.156, 1.046], [8.159, 7.353, 0.436], [2.281, 5.589, 9.87]], "Si": [[3.774, 5.0, 0.105], [1.247, 9.832, 0.623], [3.089, 3.862, 3.759], [9.236, 0.361, 8.66], [5.489, 5.19, 7.54], [2.234, 9.12, 8.556], [4.409, 6.5, 2.735], [5.098, 9.952, 8.992], [3.645, 9.589, 3.523], [0.808, 5.193, 0.404], [7.466, 9.051, 6.834], [5.291, 2.947, 5.282], [9.233, 5.493, 2.899], [0.719, 4.462, 5.477], [4.56, 0.308, 6.57], [1.762, 7.325, 6.126], [2.627, 2.517, 6.473], [7.411, 7.777, 3.698], [8.474, 8.864, 1.101], [2.123, 2.77, 1.212], [3.929, 7.997, 0.822]], "Ta": [[5.159, 7.65, 5.413], [0.753, 0.24, 4.962], [8.197, 6.343, 8.928], [0.294, 3.384, 8.488], [5.076, 2.069, 1.687]], "Y": [[8.119, 2.749, 3.584], [0.996, 7.762, 2.984]]}}, "structure_relaxed_by_dft": {"cubic_cell_side_angstrom": 10.06, "positions_angstrom": {"N": [[4.253, 1.976, 6.293], [0.474, 5.869, 1.876], [2.265, 3.746, 5.306], [4.618, 3.112, 3.707], [8.877, 6.988, 3.59], [5.986, 9.775, 7.454], [4.451, 6.291, 1.03], [0.019, 9.163, 1.595], [3.695, 8.097, 2.572], [3.71, 3.434, 0.849], [4.424, 9.484, 5.084], [7.082, 8.454, 5.306], [5.802, 6.86, 3.761], [0.762, 9.998, 9.031], [2.088, 10.036, 3.556], [0.866, 3.477, 0.342], [9.79, 5.314, 9.067], [2.503, 8.684, 0.165], [3.597, 9.902, 7.98]], "O": [[5.186, 1.136, 9.945], [5.415, 4.328, 6.203], [0.898, 6.01, 5.933], [5.14, 8.604, 9.964], [8.205, 9.836, 9.878], [4.387, 4.839, 8.663], [8.007, 7.689, 7.717], [4.59, 0.504, 2.543], [1.66, 1.225, 6.228], [8.058, 4.563, 2.347], [8.751, 10.0, 7.176], [9.092, 1.991, 8.71], [7.421, 8.888, 2.429], [0.784, 8.421, 5.288], [9.826, 4.426, 4.135], [6.805, 2.351, 5.122], [6.91, 5.099, 8.403], [9.918, 3.759, 6.64], [1.779, 7.859, 7.641], [3.209, 7.186, 5.491], [9.493, 1.097, 4.059], [2.068, 3.016, 7.941], [5.381, 6.744, 7.103], [3.318, 5.465, 3.386], [1.989, 3.158, 2.797], [6.808, 2.253, 1.825], [2.017, 1.165, 1.061], [8.155, 7.341, 0.483], [2.275, 5.622, 9.876]], "Si": [[3.757, 4.994, 0.097], [1.248, 9.835, 0.651], [3.109, 3.86, 3.767], [9.211, 0.358, 8.704], [5.492, 5.183, 7.56], [2.194, 9.126, 8.562], [4.419, 6.502, 2.75], [5.057, 9.906, 8.975], [3.71, 9.601, 3.499], [0.817, 5.201, 0.416], [7.456, 9.036, 6.852], [5.335, 2.933, 5.267], [9.213, 5.494, 2.898], [0.702, 4.481, 5.461], [4.529, 0.299, 6.556], [1.736, 7.354, 6.123], [2.641, 2.535, 6.477], [7.426, 7.792, 3.721], [8.475, 8.857, 1.151], [2.118, 2.778, 1.222], [3.925, 7.983, 0.819]], "Ta": [[5.175, 7.653, 5.441], [0.831, 0.27, 4.859], [8.187, 6.349, 8.978], [0.266, 3.374, 8.492], [5.055, 2.065, 1.629]], "Y": [[8.129, 2.719, 3.511], [1.008, 7.72, 2.972]]}}, "run_times": ["a learned potential's quench at 7 K/ps in LAMMPS, 4 melts to a run, 4 runs (398 to 403 atoms): 3,287 to 3,495 s each on 4 vCPUs (AMD EPYC, Intel Xeon).", "a learned potential's quench of 6 small cells in LAMMPS (82 atoms): 223 s on 4 vCPUs (AMD EPYC).", "r²SCAN relaxation, 6 runs (76 to 82 atoms): 25 to 60 s each on 16 vCPUs (AMD EPYC, Intel Xeon).", "r²SCAN single point, 6 runs (76 to 82 atoms): 5 to 22 s each on 16 vCPUs (AMD EPYC, Intel Xeon).", "HSE06 single point, 6 runs (76 to 82 atoms): 12 to 19 s each on 16 vCPUs (AMD EPYC, Intel Xeon)."]}